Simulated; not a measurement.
{"formula": "Cs2Ag2Cd", "space_group": "R-3m", "property": "orbital make-up of the electronic states", "method": {"name": "r²SCAN+rVV10, with Löwdin's projections of the states", "program": "our DFT code", "known_error": "In our tests on 61 crystals, our DFT code and VASP agreed within 0.05 eV on a centre and 1 point on a share nine times in ten, but another choice of orbitals often changes a share by 10 to 60% of itself, and typically moves a centre by 0.1 eV, or by 0.3 for an early metal's d and 0.7 for a metal's p."}, "notes": ["Our DFT code projects the states on free atoms' orbitals, made orthogonal by Löwdin's method, and our own script averages over energy, so counts and shares are approximate."], "caution": "The crystal's structure or ground state is in some doubt; see the notes after the results.", "structure": {"cell": {"a": 4.863, "c": 33.589}, "sites": [["Cs", "6c", 0, 0, 0.4248], ["Ag", "6c", 0, 0, 0.3231], ["Cd", "3a", 0, 0, 0]], "relaxed_in": "r²SCAN+rVV10", "starting_structure": "a guess, made by putting other elements into another crystal's structure, and relaxing or resizing it with learned potentials"}, "values": {"filled_shells": null, "shares_at_the_fermi_level_percent": null}, "ground_state": {"method": "r²SCAN+rVV10", "program": "our DFT code", "energy_above_hull_meV_per_atom": 31, "magnetic_order": "ferromagnetic", "kind_of_order_is_decided_in_this_method": false}, "notes_on_the_results": {"notes": ["A run for this analysis departs from the ground state's: a moment differs by 0.29 μB. So one of the two isn't converged, or they are in different states. For that reason its figures, which follow, don't count as the crystal's values. Filled states per atom, of the shells that this analysis covers, with their centre, and in brackets their mean energies around the 10% and the 90% mark: Cs 5p, 6.0 electrons at −10.75 eV (−10.89 to −10.64); Ag 4d, 9.9 electrons at −4.84 eV (−5.67 to −4.14); Cd 4d, 10.0 electrons at −9.22 eV (−9.34 to −9.05). Energies are from the Fermi level, and states are counted down to −12 eV, or −17 for Cs 5p and Cd 4d. A shell may have gaps between its marks, and a little weight in a distant band can pull either one far out.", "A run for this analysis departs from the ground state's: a moment differs by 0.29 μB. So one of the two isn't converged, or they are in different states. For that reason its figures, which follow, don't count as the crystal's values. States at the Fermi level, per eV and per atom of each element: Ag 4d 0.024 and Cd 4d 0.005. So the states there are 2% Ag 4d and 98% in other orbitals. All the states, of both spins, per eV and atom: 0.465 at the Fermi level. Below it they average 0.442 over 0.3 eV and 0.356 over 1.5 eV, and above it 0.523 and 0.709. Within 1.5 eV of the Fermi level, and averaged over about 0.1 eV, that density is highest (0.98) at +0.65 eV. It is lowest (0.25) at the lower end of that range. The empty d shell of Cs isn't projected on, though those of Ca, Sr and Ba are. So the other atoms' figures take in part of that weight, and can read up to about a fifth higher than they would beside one of those three.", "The remaining notes are on the crystal's structure and ground state.", "The magnetic order is undecided, since no order with opposed spins was tried. DFT often gives a metal weak moments that the real one lacks, so this one's may not be real."]}, "run_times": {"this_property": ["Our DFT code, r²SCAN+rVV10 single point with density of states, 2 runs (5 atoms, 16×16×16 k-mesh for the density of states, spin-polarised): 82 s (9×9×9 k-mesh) and 2.7 min (13×13×13 k-mesh) on 16 vCPUs (Intel Xeon)."]}}